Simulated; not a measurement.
{"formula": "BaAl2SiS6", "space_group": "P1", "property": "phonon spectrum", "method": {"name": "harmonic phonons by finite displacements in r²SCAN", "program": "The DFT code for the forces and phonopy 4.13 for the dynamical matrices, with our own scripts for the force constants, their interpolation and the sums", "known_error": "In our tests of r²SCAN on insulators without moments, the highest optical frequency at Γ, without any longitudinal shift, was typically 1.3% from the measured one (91 crystals) and the entropy at 298 K 1.2% (62), with nine in ten within about 6 and 4%, but one soft polar mode was 30% too low. Those tests had phonopy's usual interpolation, and not this one, which hasn't been tested against measurement. It's least sure for the softest sound waves, which it can make too stiff or too soft, and so for the displacements, above all in layers, chains or molecules."}, "notes": ["The force constants are from frozen waves at 8 distinct wavevectors, on a superlattice that is at least 12 Å across.", "The LO–TO splitting is from Born charges and ε∞ found by perturbation theory with r²SCAN.", "The optical frequencies at Γ are without the shift of the longitudinal modes.", "The sums over the modes are given whether or not the crystal survives to each temperature, and leave out anharmonicity and thermal expansion.", "An instability between the calculated wavevectors could be missed, as could a weak one to a uniform strain.", "The Debye temperature is that of a Debye spectrum with the same mean frequency, and can lie far from the usual one, which rests on the sound waves.", "Wavevectors q are in the reciprocal axes of the conventional cell.", "The remaining notes are on the crystal's structure and ground state.", "The gap in r²SCAN is typically 20 to 30% too narrow, by our tests."], "structure": {"cell": {"a": 6.157, "b": 6.241, "c": 6.398, "alpha": 99.28, "beta": 103.82, "gamma": 98.17}, "sites": [["Ba", "1a", 0, 0, 0], ["Al", "1a", 0.5247, 0.3865, 0.8238], ["Al", "1a", 0.7869, 0.5255, 0.4163], ["Si", "1a", 0.3699, 0.8133, 0.556], ["S", "1a", 0.1092, 0.5936, 0.2998], ["S", "1a", 0.2458, 0.1172, 0.5817], ["S", "1a", 0.4219, 0.7231, 0.8681], ["S", "1a", 0.5653, 0.2629, 0.1372], ["S", "1a", 0.6788, 0.858, 0.4637], ["S", "1a", 0.8582, 0.4332, 0.7454]], "relaxed_in": "r²SCAN", "starting_structure": "a guess, made by putting other elements into another crystal's structure, and relaxing or resizing it with learned potentials"}, "values": {"has_imaginary_modes": false, "highest_frequency_cm-1": 566, "optical_frequencies_at_gamma_cm-1": [59, 62, 70, 122, 134, 138, 145, 147, 165, 197, 205, 210, 224, 236, 248, 324, 353, 390, 403, 418, 445, 455, 466, 478, 506, 530, 542], "highest_longitudinal_frequency_at_gamma_cm-1": 566, "frequencies_at_zone_boundary_cm-1": {"q = (0, 0, 1/2)": [36, 46, 62, 71, 74, 97, 109, 120, 140, 147, 158, 171, 178, 191, 213, 216, 242, 256, 327, 343, 395, 405, 421, 439, 466, 478, 491, 509, 534, 566], "q = (1/2, 0, 0)": [43, 49, 59, 69, 80, 98, 105, 124, 143, 150, 158, 171, 180, 195, 207, 216, 241, 249, 328, 348, 389, 417, 428, 447, 456, 470, 484, 510, 544, 562], "q = (1/2, 0, 1/2)": [44, 54, 60, 86, 94, 98, 114, 125, 134, 146, 163, 169, 181, 187, 200, 219, 238, 250, 329, 339, 384, 413, 427, 440, 460, 484, 490, 514, 544, 560], "q = (0, 1/2, 1/2)": [45, 49, 59, 83, 97, 98, 104, 128, 137, 144, 166, 174, 184, 191, 198, 223, 225, 257, 325, 338, 386, 406, 432, 444, 462, 484, 489, 521, 532, 558], "q = (1/2, 1/2, 0)": [45, 47, 61, 83, 88, 103, 107, 131, 143, 147, 167, 175, 180, 187, 203, 216, 228, 251, 322, 355, 371, 418, 436, 442, 461, 475, 484, 527, 544, 549], "q = (0, 1/2, 0)": [47, 50, 65, 67, 78, 100, 105, 125, 140, 147, 153, 173, 183, 197, 203, 220, 232, 257, 321, 354, 390, 401, 431, 447, 464, 470, 491, 528, 533, 547], "q = (1/2, 1/2, 1/2)": [48, 53, 56, 97, 103, 108, 123, 130, 138, 159, 164, 168, 175, 189, 194, 202, 228, 254, 326, 343, 375, 413, 437, 443, 456, 484, 491, 525, 549, 550]}, "dispersion_cm-1": {"(ζ, 0, 0)": {"ζ = 0": [0, 0, 0, 59, 65, 87, 122, 134, 138, 145, 149, 165, 199, 205, 213, 224, 237, 250, 324, 355, 391, 418, 420, 450, 456, 467, 486, 506, 542, 559], "ζ = 1/4*": [30, 37, 55, 64, 72, 91, 112, 129, 140, 144, 154, 165, 190, 201, 209, 222, 241, 248, 326, 353, 388, 418, 425, 448, 456, 468, 485, 508, 543, 560], "ζ = 1/2": [43, 49, 59, 69, 80, 98, 105, 124, 143, 150, 158, 171, 180, 195, 207, 216, 241, 249, 328, 348, 389, 417, 428, 447, 456, 470, 484, 510, 544, 562]}, "(0, ζ, 0)": {"ζ = 0": [0, 0, 0, 62, 70, 80, 122, 134, 138, 145, 148, 166, 197, 206, 213, 226, 236, 249, 324, 353, 391, 404, 430, 446, 464, 469, 486, 528, 534, 542], "ζ = 1/4*": [33, 38, 56, 63, 74, 92, 115, 122, 140, 145, 151, 173, 186, 199, 212, 219, 240, 253, 322, 354, 390, 403, 430, 447, 464, 470, 488, 529, 534, 544], "ζ = 1/2": [47, 50, 65, 67, 78, 100, 105, 125, 140, 147, 153, 173, 183, 197, 203, 220, 232, 257, 321, 354, 390, 401, 431, 447, 464, 470, 491, 528, 533, 547]}, "(0, 0, ζ)": {"ζ = 0": [0, 0, 0, 59, 64, 87, 122, 135, 139, 145, 147, 166, 198, 205, 212, 225, 237, 249, 324, 353, 391, 404, 421, 446, 458, 475, 497, 506, 531, 565], "ζ = 1/4*": [25, 36, 57, 65, 66, 93, 111, 130, 138, 141, 153, 171, 185, 198, 212, 221, 241, 253, 325, 348, 393, 405, 421, 442, 462, 478, 493, 507, 532, 566], "ζ = 1/2": [36, 46, 62, 71, 74, 97, 109, 120, 140, 147, 158, 171, 178, 191, 213, 216, 242, 256, 327, 343, 395, 405, 421, 439, 466, 478, 491, 509, 534, 566]}}, "density_of_states": {"bin_width_cm-1": 40, "percent_of_modes": [1, 12, 10, 12, 11, 9, 4, 0, 7, 3, 7, 9, 6, 8, 1]}, "mean_frequency_cm-1": 264, "mean_frequency_by_element_cm-1": {"Ba": 56, "Al": 336, "Si": 399, "S": 252}, "debye_temperature_of_the_mean_frequency_K": 507, "widest_gap_cm-1": 64, "branch_groups": [{"branches": 18, "range_cm-1": [0, 257], "kinetic_energy_percent": {"S": 64, "Ba": 17, "Al": 13}}, {"branches": 2, "range_cm-1": [321, 355], "kinetic_energy_percent": {"S": 94}}, {"branches": 7, "range_cm-1": [371, 497], "kinetic_energy_percent": {"S": 50, "Al": 48}}, {"branches": 3, "range_cm-1": [506, 566], "kinetic_energy_percent": {"Si": 59, "S": 35}}], "zero_point_energy_meV_per_atom": 49.1, "vibrational_free_energy_meV_per_atom": {"50 K": 49, "100 K": 45, "200 K": 31, "298 K": 7, "600 K": -105, "1000 K": -311}, "vibrational_entropy_J_per_K_mol_atoms": {"50 K": 3.2, "100 K": 9.0, "200 K": 19.2, "298 K": 27.1, "600 K": 43.0, "1000 K": 55.4}, "isochoric_heat_capacity_J_per_K_mol_atoms": {"50 K": 5.6, "100 K": 11.3, "200 K": 18.1, "298 K": 21.1, "600 K": 23.8, "1000 K": 24.5}, "isochoric_specific_heat_at_298_K_J_per_g_K": 0.513, "mean_on_site_force_constant_N_per_m": {"Ba": 30, "Al": 216, "Si": 318, "S": 158}, "rms_displacement_along_one_axis_at_298_K_Å": {"Ba": 0.144, "Al": 0.098, "Si": 0.093, "S": 0.106}, "rms_displacement_along_one_axis_at_0_K_Å": {"Ba": 0.049, "Al": 0.052, "Si": 0.049, "S": 0.055}, "rms_displacement_by_axis_at_298_K_Å": {"Ba": {"a": 0.141, "b": 0.148, "c": 0.141}, "Al": {"a": 0.102, "b": 0.096, "c": 0.096}, "Si": {"a": 0.091, "b": 0.092, "c": 0.098}, "S": {"a": 0.109, "b": 0.105, "c": 0.106}}}, "ground_state": {"method": "r²SCAN", "program": "dft", "energy_above_hull_meV_per_atom": 0, "magnetic_order": "none"}, "notes_on_the_results": {"notes": ["For the interpolation, each force constant, apart from the dipoles' part, which is summed by Ewald's method, is shared among its pair's periodic images, with weights that fall as the seventh power of their distance, and the shares are then adjusted to meet Born and Huang's conditions of rotational invariance and zero stress. That leaves the modes at the superlattice's own wavevectors as they were calculated.", "The zone's boundary is listed only where a wave doubles the cell. The softest mode there has 63% of its kinetic energy on Ba and 26% on S, and moves the atoms mostly along a. Ba moves furthest.", "The dispersion's lines are in the reciprocal axes of the conventional cell, and run from Γ up to the wave that doubles the primitive cell. A point with * is interpolated, which is least sure for the lowest branches, and can make a real mode imaginary, or an imaginary one real. At ζ = 0 the longitudinal modes have their shift for that direction."]}, "run_times": {"this_property": ["r²SCAN single point, 63 runs (10 atoms, 128 k-points): 22 to 31 s each on 4 vCPUs (AMD EPYC), summing to 26 min.", "r²SCAN single point, 217 runs (20 atoms): from 8 s to 24 s (both of those: 64 k-points) on 16 vCPUs, summing to 49 min.", "r²SCAN DFPT permittivity and Born charges with their ground state (10 atoms, 48 k-points, further k-points of its own for the field's response): 14 s on 16 vCPUs (AMD EPYC).", "phonopy, phonon spectrum and thermal properties from given force constants (10 atoms): 3 s on 4 vCPUs (AMD EPYC).", "phonopy, phonon spectrum and thermal properties from given force constants (10 atoms): 22 s on 1 vCPU (Intel Xeon).", "phonopy, phonon density of states from given force constants (10 atoms): 8 s on 1 vCPU (Intel Xeon).", "phonopy, phonon dispersion from given force constants (10 atoms): 1 s on 1 vCPU (Intel Xeon).", "Together these used 15 vCPU-hours."]}}